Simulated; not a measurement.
{"property": "local vibrational modes of a defect", "host": "monoclinic ZrO₂", "formula": "ZrO2", "defect": "an interstitial O paired with an interstitial O", "symbol": "O_i–O_i", "charge": "-2", "space_group_of_the_host": "P2_1/c", "series": ["Local modes of an interstitial O paired with another defect, in monoclinic ZrO₂", "Local modes of O_i–O_i in monoclinic ZrO₂, by charge", "Local modes of O_i–O_i(-2) across hosts"], "method": "Every value is calculated by DFT, and not measured, in the plane-wave PAW program VASP 6.6.1, and is in the meta-GGA r²SCAN unless it's under another method's name. The cell has 72 sites, on the lattice of r²SCAN in our DFT code, with one mean-value k-point, a cutoff of 500 eV and the PAW files O_GW_new and Zr_sv_GW. Its charge has a uniform background, and its forces no correction for that. Each run began with a rough one in PBEsol, from neutral atoms, whose mismatch in charge can set off a BRMIX warning there. The form and spin that it starts from were the lowest at this charge in HSE06, in a search of many sites, shapes and spins in our DFT code, on an earlier build, in which this charge is stable for some Fermi levels. That leaves out states whose carrier spreads into the host's bands. Such a search misses a lower form in about 4% of cases. r²SCAN relaxed that start, and moved each light atom (O#2 and O#1) by ±0.02 Å along three axes. The other force constants began as the perfect supercell's in r²SCAN, with guessed springs for new bonds. Those that a local mode needs were then calculated, by further moves along it, until at least 95% of it lay along calculated moves. That analysis is by our own code. To compare methods, the screened hybrid HSE06 and the GGAs PBEsol and RPBE were each set to relax the defect in that cell, and to move it there along the highest of those modes, up to three (only the highest of a degenerate set), allowing for a small change in their shape. All keep that one lattice. Each method's own would change its values. There is no dispersion term, spin–orbit coupling, temperature or zero-point expansion of the lattice.", "lab_check": "For modes of heavier atoms, r²SCAN passed a check against 45 measured lines in semiconductors, with none in an oxide. It found no mode for one. Its harmonic values of the rest were 2.0% off on average and 9% at worst, and its changes between defects in one host were 8% off, with the right sign in 269 of the 270 that were over 3%. HSE06 was about 2% off, and PBEsol and RPBE 3 to 4% too low. Over both H and heavier atoms, 45 isotope shifts were 4.6% off. Most of the measured lines were read in abstracts, reviews and tables, and no mode in a gap of the host's bands was among them.", "known_error": "In 95 defects in oxides, nitrides and other crystals with wide gaps, a cell of about twice this size changed local modes by 0.5% on average and 2.6% at most, but for one that relaxed otherwise. A 2×2×2 k-mesh changed those of about 120 defects by 0.2% on average and 3% at most. Harder PAW files at 950 eV changed 115 defects' modes by 0.5% on average and 7% at most. Moving every atom changed three defects' by at most 0.2%. A mode near a band's edge can count as local in one cell and not in another, and one can be missed if it's weakly localised, above all in a gap, or if it lies mostly on a displaced neighbour. Under 1,000 cm⁻¹ HSE06's values, which come from its forces, are now and then rough. ", "definitions": "A local mode here lies outside the perfect crystal's phonon bands (over 1% above their top, or in a gap and 2.5% clear of them), and has at least 30% of its kinetic energy on the light atoms and their neighbours. The defect's other atoms may have modes of their own, which are given apart, and only where they were calculated and lie over 2% above the bands. The point group is that of the atoms within about 3 Å of the defect, to 0.05 Å. Modes that it makes degenerate are given as one, at their mean, since the cell's shape and its k-points can split them, and can lower the point group too. Wavenumbers are harmonic unless they're called anharmonic, and are for each element's commonest isotope. Whether a mode shows in infrared absorption or Raman scattering isn't calculated. A light atom's force constants and own wavenumbers are with every other atom held, along its three principal axes, and aren't lines of a spectrum. Its quartiles are those of the wavenumbers among which its kinetic energy along that axis is shared once all atoms move. Inside the host's bands these are rough, since they rest mostly on the perfect crystal's force constants, and are no sharp lines. A small v is a vacancy.", "structure_in_r²SCAN": {"shape": "One O lies between the sites, with 1 O at 1.44 Å and 4 Zr at 2.10 to 2.76 Å. One O lies between the sites, with 1 O at 1.44 Å and 3 Zr at 2.09 to 2.75 Å. Those two atoms are 1.44 Å apart.", "point_group": "C1", "atoms_Å": {"O#1": "0.000 0.000 0.000", "O#2": "-1.341 0.372 -0.361", "Zr#3": "-2.268 0.432 1.512", "Zr#4": "1.059 0.758 -1.646", "Zr#5": "-1.806 -1.652 -1.086", "Zr#6": "0.534 -2.109 1.040", "O#7": "-1.451 -1.524 1.166", "O#8": "-0.396 -0.647 -2.327"}, "largest_force_left_eV/Å": 0.007}, "electrons_in_r²SCAN": {"net_spin_μB": 0, "least_gap_within_one_spin_at_the_k_point_eV": 3.94, "energies_of_other_net_spins_above_it_unrelaxed_eV": {"2 μB": 4.15}}, "top_of_the_host's_phonon_bands_in_r²SCAN": "806 cm⁻¹, from the force constants of a perfect cell of 144 sites. Those lack the long-range field of the longest longitudinal optical waves, which may lie higher, or in a gap. Without that field a gap among the optical bands can also close, and a mode in it then isn't listed.", "local_modes": [{"r²SCAN_wavenumber_cm⁻¹": 938, "degeneracy": 1, "lies": "16% above the host's phonon bands", "motion": "It mainly stretches O#1–O#2.", "shares_of_its_kinetic_energy": {"O#2": 0.5, "O#1": 0.48}, "moves_for_a_longest_of_1": {"O#1": "0.95 -0.20 0.14", "O#2": "-0.97 0.24 -0.09"}, "changes_of_bonds_with_those_moves": {"O#1–O#2": 1.96, "O#2–Zr#3": -0.36, "O#2–Zr#4": 0.76, "O#1–Zr#4": -0.3, "O#1–Zr#6": -0.45, "O#1–Zr#5": 0.58, "O#1–Zr#3": 0.73}, "isotopes_in_r²SCAN": [{"change": "¹⁸O in place of ¹⁶O at O#2 and O#1", "wavenumber_cm⁻¹": 886, "shift_cm⁻¹": -52.8}], "by_method_cm⁻¹": {"r²SCAN": 938, "HSE06": 1034, "PBEsol": 914, "RPBE": 897}, "methods'_range_as_%_of_their_mean": 14.4}], "light_atoms_in_r²SCAN": [{"atom": "O#2", "neighbours_Å": {"O#1": 1.438, "Zr#3": 2.091, "Zr#5": 2.2, "Zr#4": 2.75}, "principal_axes": [{"axis": "-0.96 0.25 0.12", "force_constant_eV/Å²": 31.2, "own_wavenumber_cm⁻¹": 728, "quartiles_cm⁻¹": [310, 730, 940]}, {"axis": "0.08 -0.16 0.98", "force_constant_eV/Å²": 18.3, "own_wavenumber_cm⁻¹": 557, "quartiles_cm⁻¹": [330, 600, 640]}, {"axis": "0.26 0.96 0.13", "force_constant_eV/Å²": 12.4, "own_wavenumber_cm⁻¹": 458, "quartiles_cm⁻¹": [390, 480, 500]}]}, {"atom": "O#1", "neighbours_Å": {"O#2": 1.438, "Zr#4": 2.099, "Zr#6": 2.412, "Zr#5": 2.678, "Zr#3": 2.76}, "principal_axes": [{"axis": "-0.99 0.12 0.02", "force_constant_eV/Å²": 30.1, "own_wavenumber_cm⁻¹": 716, "quartiles_cm⁻¹": [290, 660, 940]}, {"axis": "-0.04 -0.48 0.87", "force_constant_eV/Å²": 19.2, "own_wavenumber_cm⁻¹": 571, "quartiles_cm⁻¹": [380, 630, 660]}, {"axis": "0.11 0.87 0.49", "force_constant_eV/Å²": 7.52, "own_wavenumber_cm⁻¹": 357, "quartiles_cm⁻¹": [240, 330, 410]}]}], "bonds_by_method_Å": {"O#1–O#2": {"r²SCAN": 1.438, "HSE06": 1.41, "PBEsol": 1.433, "RPBE": 1.449}}, "host_crystal": {"primitive_cell_Å": ["5.1534 0.0000 -0.0098", "0.0000 5.2249 0.0000", "-0.8617 0.0000 5.2606"], "supercell_matrices": {"72 sites": [[-1, 1, 1], [-1, -1, 1], [1, 0, 2]]}}, "run_times": ["r²SCAN relaxation, force constants and local modes, in VASP, in the small cell (74 atoms): 2,272 s on 16 vCPUs (Intel Xeon).", "HSE06 relaxation and displacements, in VASP, in the small cell (74 atoms): 2,711 s on 32 vCPUs (AMD EPYC).", "PBEsol relaxation and displacements, in VASP, in the small cell (74 atoms): 419 s on 16 vCPUs (AMD EPYC).", "RPBE relaxation and displacements, in VASP, in the small cell (74 atoms): 731 s on 16 vCPUs (AMD EPYC).", "r²SCAN single point at another spin, in VASP, in the small cell (74 atoms): 320 s on 16 vCPUs (AMD EPYC)."]}